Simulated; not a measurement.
{"series": "Selective deposition: Ti(NMe₂)₄ [tetrakis(dimethylamido)titanium] on a layer of each inhibitor on bare Ru(0001)", "what_changes": "the inhibitor", "about": "These values are gathered from the members' own records, and the series may have further members that aren't given here. A pair of members is compared in the methods that have both. The methods disagree on it if two put it in opposite orders, each by more than any stated margin, and it's otherwise too close to tell if one is within that margin. Signs are counted likewise. A percentage is null where the mean size is within the margin. Agreement between methods doesn't show that they're right.", "quantities": [{"quantity": "the whole precursor's adsorption energy on the full layer, in eV", "methods_and_checks": ["Plane-wave PAW DFT on slabs in the DFT code. Learned potentials proposed the structures, r²SCAN+rVV10 converged them, and any other method is a single point on those. Energies have no zero-point terms. Each member has the fastest of its searched reactions, by transition-state theory at 250 °C and 10 Pa, so the sort can change along the series. A product can fall back until its by-product leaves, or until a further step uses it up, which is assumed to take a second. An H atom that splits off an arriving molecule on a metal is assumed not to return. The layer is one packing in a small periodic cell, on an ideal slab, and a missing molecule repeats in every cell. A real layer has a range of gaps, and boundaries and dirt, and can spread aside to make room. A co-reactant can also change it, as by hydrolysing a silane's remaining ligands. So these numbers don't say whether a real film grows. No barrier in a layer has been checked against a measurement. Forty cases on layers were searched again, from another seed and with twice the effort. In r²SCAN+rVV10, 76 bound states moved by 0.06 eV on average (5% of the binding), and three were lower by 0.2 to 0.9 eV. 126 reactions' tops moved by 0.15 eV (13% of their mean distance from the gas's level): 12 were lower by 0.2 to 1.3 eV, and 14 higher by 0.2 to 1.0. So the fastest rate at 250 °C moved over a hundredfold on 17 of 75 faces. Both searches share their potentials and their rules for sites, and can miss the same path. These are calculated steps on ideal slabs, and no forecast of whether or where a film grows, even where the methods agree. A rule that we built on such steps called 22 of 50 published cases of selective deposition rightly (44%), where always saying “no selectivity” gets 25."], "members": [{"member": "AcOH [acetic acid]", "rev-vdW-DF2": -0.47, "optB88-vdW": -0.75}, {"member": "BuSH [butanethiol]", "r²SCAN+rVV10": -0.62, "rev-vdW-DF2": -0.52, "optB88-vdW": -0.81}, {"member": "Hacac [acetylacetone (enol)]", "r²SCAN+rVV10": -0.92, "rev-vdW-DF2": -0.78, "optB88-vdW": -1.12}, {"member": "SiMe₂(NMe₂)₂ [bis(dimethylamino)dimethylsilane]", "r²SCAN+rVV10": -0.69, "rev-vdW-DF2": -0.54, "optB88-vdW": -0.84}, {"member": "aniline", "r²SCAN+rVV10": -0.98, "rev-vdW-DF2": -0.81, "optB88-vdW": -1.1}]}, {"quantity": "the energy of the fastest reaction's top on the full layer, from the reactants, in eV", "methods_and_checks": ["Plane-wave PAW DFT on slabs in the DFT code. Learned potentials proposed the structures, r²SCAN+rVV10 converged them, and any other method is a single point on those. Energies have no zero-point terms. Each member has the fastest of its searched reactions, by transition-state theory at 250 °C and 10 Pa, so the sort can change along the series. A product can fall back until its by-product leaves, or until a further step uses it up, which is assumed to take a second. An H atom that splits off an arriving molecule on a metal is assumed not to return. The layer is one packing in a small periodic cell, on an ideal slab, and a missing molecule repeats in every cell. A real layer has a range of gaps, and boundaries and dirt, and can spread aside to make room. A co-reactant can also change it, as by hydrolysing a silane's remaining ligands. So these numbers don't say whether a real film grows. No barrier in a layer has been checked against a measurement. Forty cases on layers were searched again, from another seed and with twice the effort. In r²SCAN+rVV10, 76 bound states moved by 0.06 eV on average (5% of the binding), and three were lower by 0.2 to 0.9 eV. 126 reactions' tops moved by 0.15 eV (13% of their mean distance from the gas's level): 12 were lower by 0.2 to 1.3 eV, and 14 higher by 0.2 to 1.0. So the fastest rate at 250 °C moved over a hundredfold on 17 of 75 faces. Both searches share their potentials and their rules for sites, and can miss the same path. These are calculated steps on ideal slabs, and no forecast of whether or where a film grows, even where the methods agree. A rule that we built on such steps called 22 of 50 published cases of selective deposition rightly (44%), where always saying “no selectivity” gets 25."], "members": [{"member": "AcOH [acetic acid]", "note": "Ti(NMe₂)₄ → C₈H₂₃N₄Ti* + H*, by C–H scission. Its top is a constrained structure, and no saddle. Somewhere on its path inhibitors have moved across the face, with no barrier calculated for that.", "r²SCAN+rVV10": 3.35, "rev-vdW-DF2": 3.83, "optB88-vdW": 3.62}, {"member": "BuSH [butanethiol]", "note": "Ti(NMe₂)₄ → C₈H₂₃N₄Ti* + H*, by C–H scission. Its top is a constrained structure, and no saddle.", "r²SCAN+rVV10": 4.58, "rev-vdW-DF2": 4.86, "optB88-vdW": 4.23}, {"member": "Hacac [acetylacetone (enol)]", "note": "[C₅H₆O₂]H* + Ti(NMe₂)₄ → [C₅H₆O₂]Ti(NMe₂)₃* + HNMe₂, where the inhibitor's group is in square brackets.", "r²SCAN+rVV10": -0.34, "rev-vdW-DF2": -0.13, "optB88-vdW": -0.42}, {"member": "SiMe₂(NMe₂)₂ [bis(dimethylamino)dimethylsilane]", "note": "Ti(NMe₂)₄ → C₈H₂₃N₄Ti* + H*, by C–H scission. Somewhere on its path inhibitors have moved across the face, with no barrier calculated for that.", "r²SCAN+rVV10": 0.52, "rev-vdW-DF2": 0.85, "optB88-vdW": 0.52}, {"member": "aniline", "note": "Ti(NMe₂)₄ → C₈H₂₃N₄Ti* + H*, by C–H scission.", "r²SCAN+rVV10": -0.33, "rev-vdW-DF2": -0.1, "optB88-vdW": -0.27}]}, {"quantity": "the whole precursor's adsorption energy on the layer with one molecule missing, in eV", "methods_and_checks": ["Plane-wave PAW DFT on slabs in the DFT code. Learned potentials proposed the structures, r²SCAN+rVV10 converged them, and any other method is a single point on those. Energies have no zero-point terms. Each member has the fastest of its searched reactions, by transition-state theory at 250 °C and 10 Pa, so the sort can change along the series. A product can fall back until its by-product leaves, or until a further step uses it up, which is assumed to take a second. An H atom that splits off an arriving molecule on a metal is assumed not to return. The layer is one packing in a small periodic cell, on an ideal slab, and a missing molecule repeats in every cell. A real layer has a range of gaps, and boundaries and dirt, and can spread aside to make room. A co-reactant can also change it, as by hydrolysing a silane's remaining ligands. So these numbers don't say whether a real film grows. No barrier in a layer has been checked against a measurement. Forty cases on layers were searched again, from another seed and with twice the effort. In r²SCAN+rVV10, 76 bound states moved by 0.06 eV on average (5% of the binding), and three were lower by 0.2 to 0.9 eV. 126 reactions' tops moved by 0.15 eV (13% of their mean distance from the gas's level): 12 were lower by 0.2 to 1.3 eV, and 14 higher by 0.2 to 1.0. So the fastest rate at 250 °C moved over a hundredfold on 17 of 75 faces. Both searches share their potentials and their rules for sites, and can miss the same path. These are calculated steps on ideal slabs, and no forecast of whether or where a film grows, even where the methods agree. A rule that we built on such steps called 22 of 50 published cases of selective deposition rightly (44%), where always saying “no selectivity” gets 25."], "members": [{"member": "AcOH [acetic acid]", "r²SCAN+rVV10": -0.58, "rev-vdW-DF2": -0.49, "optB88-vdW": -0.76}, {"member": "BuSH [butanethiol]", "r²SCAN+rVV10": -0.63, "optB88-vdW": -0.86}, {"member": "Hacac [acetylacetone (enol)]", "r²SCAN+rVV10": -1.0, "rev-vdW-DF2": -0.77, "optB88-vdW": -1.07}, {"member": "SiMe₂(NMe₂)₂ [bis(dimethylamino)dimethylsilane]", "note": "It binds more strongly beyond a barrier to its entry.", "r²SCAN+rVV10": -1.19, "rev-vdW-DF2": -1.0, "optB88-vdW": -1.33}, {"member": "aniline", "r²SCAN+rVV10": -2.81, "rev-vdW-DF2": -2.1, "optB88-vdW": -2.14}]}, {"quantity": "the energy of the fastest reaction's top on the layer with one molecule missing, from the reactants, in eV", "methods_and_checks": ["Plane-wave PAW DFT on slabs in the DFT code. Learned potentials proposed the structures, r²SCAN+rVV10 converged them, and any other method is a single point on those. Energies have no zero-point terms. Each member has the fastest of its searched reactions, by transition-state theory at 250 °C and 10 Pa, so the sort can change along the series. A product can fall back until its by-product leaves, or until a further step uses it up, which is assumed to take a second. An H atom that splits off an arriving molecule on a metal is assumed not to return. The layer is one packing in a small periodic cell, on an ideal slab, and a missing molecule repeats in every cell. A real layer has a range of gaps, and boundaries and dirt, and can spread aside to make room. A co-reactant can also change it, as by hydrolysing a silane's remaining ligands. So these numbers don't say whether a real film grows. No barrier in a layer has been checked against a measurement. Forty cases on layers were searched again, from another seed and with twice the effort. In r²SCAN+rVV10, 76 bound states moved by 0.06 eV on average (5% of the binding), and three were lower by 0.2 to 0.9 eV. 126 reactions' tops moved by 0.15 eV (13% of their mean distance from the gas's level): 12 were lower by 0.2 to 1.3 eV, and 14 higher by 0.2 to 1.0. So the fastest rate at 250 °C moved over a hundredfold on 17 of 75 faces. Both searches share their potentials and their rules for sites, and can miss the same path. These are calculated steps on ideal slabs, and no forecast of whether or where a film grows, even where the methods agree. A rule that we built on such steps called 22 of 50 published cases of selective deposition rightly (44%), where always saying “no selectivity” gets 25."], "members": [{"member": "AcOH [acetic acid]", "note": "Ti(NMe₂)₄ → C₈H₂₃N₄Ti* + H*, by C–H scission. Its product has a TiC₈H₂₃N₄ with no bond to the face or the layer. Whether that would stay wasn't calculated.", "r²SCAN+rVV10": 0.61, "rev-vdW-DF2": 0.97, "optB88-vdW": 0.63}, {"member": "BuSH [butanethiol]", "note": "Ti(NMe₂)₄ → C₈H₂₃N₄Ti* + H*, by C–H scission. Its product has a TiC₈H₂₃N₄ with no bond to the face or the layer. Whether that would stay wasn't calculated.", "r²SCAN+rVV10": 1.56, "rev-vdW-DF2": 1.88, "optB88-vdW": 1.38}, {"member": "Hacac [acetylacetone (enol)]", "note": "[C₅H₆O₂]H* + Ti(NMe₂)₄ → [C₅H₆O₂]Ti(NMe₂)₃* + HNMe₂, where the inhibitor's group is in square brackets.", "r²SCAN+rVV10": -1.06, "rev-vdW-DF2": -0.8, "optB88-vdW": -1.15}, {"member": "SiMe₂(NMe₂)₂ [bis(dimethylamino)dimethylsilane]", "note": "Ti(NMe₂)₄ → C₈H₂₃N₄Ti* + H*, by C–H scission.", "r²SCAN+rVV10": -0.63, "rev-vdW-DF2": -0.39, "optB88-vdW": -0.63}, {"member": "aniline", "note": "Ti(NMe₂)₄ → C₈H₂₃N₄Ti* + H*, by C–H scission.", "r²SCAN+rVV10": -2.36, "rev-vdW-DF2": -1.67, "optB88-vdW": -1.62}]}]}